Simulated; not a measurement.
{"series": "Local modes of B_Al–Be_Al in wurtzite AlN, by charge", "what_changes": "the charge", "about": "These values are gathered from the members' own records, and the series may have further members that aren't given here. A pair of members is compared in the methods that have both. The methods disagree on it if two put it in opposite orders, each by more than any stated margin, and it's otherwise too close to tell if one is within that margin. Signs are counted likewise. A percentage is null where the mean size is within the margin. Agreement between methods doesn't show that they're right.", "quantities": [{"quantity": "the harmonic wavenumber of the highest local vibrational mode of the defect's light atoms and their neighbours, in cm⁻¹", "methods_and_checks": ["Plane-wave PAW DFT in VASP, by finite displacements, in cells of 64 to 224 sites. Each method relaxes the defect itself, on one fixed lattice. A mode counts as local only outside the host's phonon bands, so a defect with none may still vibrate faster than one whose mode lies in a gap between them. Another method's value is for the mode that is highest in r²SCAN, though it may not be that method's own highest. It's r²SCAN's value times their ratio, which may be from a smaller cell or fewer k-points. A small v is a vacancy. For modes of heavier atoms, r²SCAN passed a check against 45 measured lines in semiconductors, with none in an oxide. It found no mode for one. Its harmonic values of the rest were 2.0% off on average and 9% at worst, and its changes between defects in one host were 8% off, with the right sign in 269 of the 270 that were over 3%. HSE06 was about 2% off, and PBEsol and RPBE 3 to 4% too low."], "members": [{"member": "-1", "note": "In r²SCAN it lies in the gap between the host's phonon bands, from 577 to 623 cm⁻¹. The light atom with the largest share is B (12%), which is nearest to N at 1.62 Å and N at 1.67 Å.", "r²SCAN": 598.0, "HSE06": 597.0, "PBEsol": 590.0, "RPBE": 595.0}, {"member": "0", "note": "In r²SCAN it lies in the gap between the host's phonon bands, from 577 to 623 cm⁻¹. The light atom with the largest share is B (16%), which is nearest to N at 1.60 Å and N at 1.65 Å.", "r²SCAN": 593.0}]}]}